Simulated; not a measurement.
{"series": "B at the grain boundaries of Au (fcc)", "what_changes": "the boundary", "about": "These values are gathered from the members' own records, and the series may have further members that aren't given here. A pair of members is compared in the methods that have both. The methods disagree on it if two put it in opposite orders, each by more than any stated margin, and it's otherwise too close to tell if one is within that margin. Signs are counted likewise. A percentage is null where the mean size is within the margin. Agreement between methods doesn't show that they're right.", "quantities": [{"quantity": "segregation energy, in eV: the guest's lowest form at the boundary less its lowest in the bulk, so negative where it's bound", "methods_and_checks": ["r²SCAN relaxations, from a learned potential's search, with the other methods as single points on those structures, scaled to their own lattices. They're at 0 K, with one guest in a small periodic cell. In our tests on 14 cases in metals, twice the area moved the lowest segregation energy by 0.04 eV on average (6% of the mean size, and at most 0.20 eV), and the change in the work of separation by 0.05 eV on average (5% of the mean size, and at most 0.39 eV). Harder searches on other potentials found a form over 0.05 eV lower, in the bulk or at the boundary, in none of 40 random cases, and on the faces in 1 of 40. This sort missed its lab check, of segregation energies in metals. Differences between guests' enthalpies in one metal were off by 0.43 eV, or 139% of their measured size. The median of three of our higher-energy boundaries stood for a polycrystal. Ours is the lowest site's energy at 0 K, while a measurement is made hot, and averages over many sites."], "members": [{"member": "Σ11 (113)[1-10] symmetric tilt boundary", "r²SCAN": -0.41, "PBEsol": -0.55, "RPBE": -0.29}, {"member": "Σ5 (210)[001] symmetric tilt boundary", "r²SCAN": -0.71, "PBEsol": -0.82, "RPBE": -0.54}], "agreement": {"margin": 0.05, "all methods": {"on_each_member's_sign": {"agree": 2, "disagree": 0}, "on_each_pair's_order": {"agree": 1, "disagree": 0}}, "PBEsol against r²SCAN": {"on_each_member's_sign": {"agree": 2, "disagree": 0}, "on_each_pair's_order": {"agree": 1, "disagree": 0}, "mean_difference": -0.125, "mean_absolute_difference_as_percent_of_the_mean_size": 22.3, "mean_absolute_difference_in_changes_between_members_as_percent_of_their_mean_size": 10.0}, "RPBE against r²SCAN": {"on_each_member's_sign": {"agree": 2, "disagree": 0}, "on_each_pair's_order": {"agree": 1, "disagree": 0}, "mean_difference": 0.145, "mean_absolute_difference_as_percent_of_the_mean_size": 25.9, "mean_absolute_difference_in_changes_between_members_as_percent_of_their_mean_size": 16.7}}}, {"quantity": "change in the ideal work of separation, in eV for each guest, when the boundary is parted into two free faces, with the guest in its lowest form on or just under either face", "methods_and_checks": ["r²SCAN relaxations, from a learned potential's search, with the other methods as single points on those structures, scaled to their own lattices. They're at 0 K, with one guest in a small periodic cell. In our tests on 14 cases in metals, twice the area moved the lowest segregation energy by 0.04 eV on average (6% of the mean size, and at most 0.20 eV), and the change in the work of separation by 0.05 eV on average (5% of the mean size, and at most 0.39 eV). Harder searches on other potentials found a form over 0.05 eV lower, in the bulk or at the boundary, in none of 40 random cases, and on the faces in 1 of 40. This sort passed its lab check, of the sign of a guest's effect on cohesion in metals. Most of those measurements are loose, and the size of the change is unchecked."], "members": [{"member": "Σ11 (113)[1-10] symmetric tilt boundary", "r²SCAN": -0.54, "PBEsol": -0.29, "RPBE": -0.48}, {"member": "Σ5 (210)[001] symmetric tilt boundary", "r²SCAN": -0.2, "PBEsol": -0.1, "RPBE": -0.12}], "agreement": {"margin": 0.05, "all methods": {"on_each_member's_sign": {"agree": 2, "disagree": 0}, "on_each_pair's_order": {"agree": 1, "disagree": 0}}, "PBEsol against r²SCAN": {"on_each_member's_sign": {"agree": 2, "disagree": 0}, "on_each_pair's_order": {"agree": 1, "disagree": 0}, "mean_difference": 0.175, "mean_absolute_difference_as_percent_of_the_mean_size": 47.3, "mean_absolute_difference_in_changes_between_members_as_percent_of_their_mean_size": 44.1}, "RPBE against r²SCAN": {"on_each_member's_sign": {"agree": 2, "disagree": 0}, "on_each_pair's_order": {"agree": 1, "disagree": 0}, "mean_difference": 0.07, "mean_absolute_difference_as_percent_of_the_mean_size": 18.9, "mean_absolute_difference_in_changes_between_members_as_percent_of_their_mean_size": 5.9}}}]}